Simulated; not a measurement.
{"formula": "Ba2SnTe2S2", "space_group": "P2_1/m", "property": "band gap", "method": {"name": "HSE06, without phonons or spin–orbit coupling, but for the values that name the coupling", "program": "dft", "known_error": "In our tests on 150 semiconductors to which it gave 1 to 4 eV, HSE06 missed the measured gap by 0.3 eV on average, and was up to about 1 eV too narrow in ionic ones."}, "notes": ["HSE06's band edges were sought on its k-mesh, at points where the ground state's bands lie at or near their edges, and where its own levels pointed to a narrower gap. So a place that symmetry doesn't fix is usually taken from those bands, and is only rough.", "The change that spin–orbit coupling makes to the gap is from HSE06 made self-consistent with it.", "In our tests on 16 gaps under 4 eV, HSE06 with the coupling was 0.2 eV narrower than measured on average, and it can be 1 eV narrower in an ionic crystal.", "Coordinates of k are in the reciprocal axes of the conventional cell."], "values": {"band_gap_eV": 1.4, "gap_type": "indirect", "valence_top_at": "Γ", "conduction_bottom_at": "zone-boundary point k = (0.5, 0, 0)", "least_direct_gap_eV": 1.74, "least_direct_gap_at": "near k = (0.21, 0, 0.01)", "band_gap_with_spin_orbit_eV": 1.3, "least_direct_gap_with_spin_orbit_eV": 1.63}, "structure": {"cell": {"a": 7.555, "b": 7.127, "c": 9.043, "beta": 107.29}, "sites": [["Ba", "2e", 0.1939, 0.25, 0.0459], ["Ba", "2e", 0.2152, 0.25, 0.5581], ["Sn", "2e", 0.7649, 0.25, 0.6876], ["Te", "2e", 0.5903, 0.25, 0.3791], ["Te", "2e", 0.6083, 0.25, 0.921], ["S", "4f", 0.0124, 0.0034, 0.2582]], "relaxed_in": "r²SCAN+rVV10", "starting_structure": "a guess, made by putting other elements into another crystal's structure, and relaxing or resizing it with learned potentials"}, "ground_state": {"method": "r²SCAN+rVV10", "program": "dft", "energy_above_hull_meV_per_atom": 0, "band_gap_eV": 0.98, "band_gap_with_spin_orbit_eV": 0.9, "magnetic_order": "none"}, "run_times": {"this_property": ["HSE06 single point with band energies (14 atoms, 36 k-points, bands at 5 k-points): 33 s on 32 vCPUs (AMD EPYC).", "HSE06 single point with band energies (14 atoms, 12 k-points, bands at 2 k-points): 21 s on 16 vCPUs (AMD EPYC).", "HSE06+SOC single point with band energies (14 atoms, 12 k-points, bands at 2 k-points): 1.9 min on 32 vCPUs (AMD EPYC).", "Together these used 86 vCPU-minutes."]}}